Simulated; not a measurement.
{"property": "hyperfine couplings of a paramagnetic defect, as ESR and ENDOR would see them", "host": "bixbyite In₂O₃", "formula": "In2O3", "defect": "Re on a site of In", "symbol": "Re_In", "charge": 3, "spin_S": "1/2", "method": "HSE06 in the plane-wave PAW program VASP 6.6.1 (a patched build), in a supercell at a fixed spin. The starting structure and the spin came from an earlier search over sites, shapes and spins, in r²SCAN and HSE06 in our DFT code.", "no_result": "Its calculation didn't finish. So it has no couplings here, which says nothing of the real defect's.", "run_times": ["an HSE06 relaxation and hyperfine couplings in VASP, with no result as it passed its time limit: 60,004 s on 32 vCPUs (AMD EPYC)."]}